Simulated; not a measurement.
{"reaction": "WBr5 + AlCl3 → WBr4Cl + AlBrCl2", "what": "Exchange of ligands in the gas: Br on W changes places with Cl on the Al of AlCl3.", "about": "One reaction of two uncharged molecules in the gas. The first is a precursor for atomic layer or chemical vapour deposition, a fragment of one or the product of its earlier exchanges, and the other a co-reactant, etchant, by-product or radical that it may meet. Such reactions run where doses overlap, and are only analogues of those on a surface. The reaction was listed by rule, so the same pair may react faster in another way, and its molecules may never have been made. Each is taken as a monomer, though some, such as BH3 and many of Al's, dimerise. Formulas show which atoms are joined, and no multiple bonds.", "method": {"program": "PySCF 2.15.1, in Gaussian basis sets with density fitting. Elements beyond Kr have scalar-relativistic core potentials, and lighter ones no relativity.", "search": "The learned potential OrbMol-v2 searched each molecule's shapes, conformers and spins. It sought the path from random guesses with the bonds half made, and by drawing the free molecules together, and followed each saddle down on both sides. Isomers of one complex are taken to interconvert freely.", "structures": "The lowest few forms of each molecule and the lowest path's saddles were relaxed in ωB97X-D3(BJ), in def2-TZVP with def2-SVP on C and H. So were that path's intermediates, and the reactants' complex and the deepest one where the potential binds them by over 34 kJ/mol, in one whole spin. That functional also gave the harmonic vibrations (by finite differences), the dipoles, the Mayer bond orders and the Hirshfeld charges, whose free atoms are spherical, spin-restricted Hartree–Fock ones.", "energies": "Single points on those structures in def2-TZVPD, with no counterpoise correction. ωB97M-V is the main method, and each molecule has the spin that is lowest in it. Open shells are unrestricted, and so is a singlet saddle, pair's complex or molecule with a partly filled d shell, where ωB97X-D3(BJ) finds that lower. Those states were tested for stability only in that functional, from which the others start. The d⁰ molecules of Cr, Ru and Os were tested too, unless a doubt says otherwise, but are taken as open shells only where all four functionals prefer that by 8 kJ/mol or more, since exact exchange favours it. Other singlet molecules are restricted and untested. r²SCAN has no exact exchange, and usually puts barriers too low. Spin–orbit coupling is left out, but for the levels of free O, OH and halogen atoms, which are from separate first-order PBE0 runs in our DFT code.", "CCSD(T)": "On restricted Hartree–Fock orbitals with a frozen core, in def2-TZVPP, plus MP2's change on going to def2-QZVPP. It isn't extrapolated to a complete basis. Transition metals' outer s and p shells, and the d shells of Ga to Br and In to I, are correlated in these valence bases with no counterpoise correction, which overbinds their saddles and complexes (by up to 26 kJ/mol, or 39%, in a few tests in MP2).", "thermal_terms": "Ideal gases at 1 bar, of rigid rotors with unscaled harmonic vibrations, each in one conformer. The entropy of modes under about 100 cm⁻¹ is damped by Grimme's formula. All the methods share these terms.", "rates": "Transition-state theory from the free reactants over each saddle, with Eckart's tunnelling. That is in series with their meeting, as hard spheres 5 Å across, and with the products' parting, by detailed balance with such a meeting (or for a single product, with its falling apart at kT/h). They're forward rates, in the limit of high pressure, with any complex in a steady state. An error of 10 kJ/mol changes one eightfold at 300 °C. The shared entropies' error can be tenfold too, and isn't in the spread."}, "known_errors": ["Against measurements on small molecules, ωB97M-V missed three of our five marks. Its reaction enthalpies are off by 7 kJ/mol on average (8%) in 27 cases with no transition metal, which passed, and by 20 (24%) in 14 with one, which missed. Its 16 rates of abstraction are off threefold on average, which passed. Its 12 other rates are off twentyfold, and their changes between like cases by 106%, which missed. The worst are its only two of transition metals: Ti(NMe2)4 with NH3 is ten million times too slow, for no known reason, and Fe(CO)4 with H2, which changes spin, 20,000 times too fast. Its 20 activation energies are off by 7 kJ/mol (42%), which missed. In that order CCSD(T), which lacks that Ti case, is off by 6%, 16%, elevenfold, eightfold and 21%. Four more cases have no calculated rate. Nearly all the rates are of silanes and germanes, and none is of Mo, W, Ru, Rh or Ir, nor of an exchange between centres, a silylation, an addition to an oxo or a transfer of O.", "In 47 random cases with a rate, most of them small, a separate search from other random starts gave one over ten times higher in 1 (2%), by 300,000 times, and over ten times lower in 2.", "DFT refines only the potential's lowest saddle for a stage, unless that fails. "], "molecules": {"WBr5": {"spin": "doublet", "reacting_bonds": ["W–Br 2.39 Å, order 1.20"], "charges_e": ["W +0.39"], "dipole_D": 1.19, "symmetry_number": 2}, "AlCl3": {"spin": "singlet", "reacting_bonds": ["Al–Cl 2.07 Å, order 1.27"], "charges_e": ["Al +0.54"], "dipole_D": 0.0, "symmetry_number": 6}, "WBr4Cl": {"spin": "doublet", "reacting_bonds": ["W–Cl 2.21 Å, order 1.25"], "charges_e": ["W +0.41"], "dipole_D": 0.7, "symmetry_number": 2}, "AlBrCl2": {"spin": "singlet", "reacting_bonds": ["Al–Br 2.22 Å, order 1.27"], "charges_e": ["Al +0.51"], "dipole_D": 0.16, "symmetry_number": 2}}, "reaction_enthalpy_at_298_K_kJ_mol": {"ωB97M-V": 0.5, "PW6B95-D3(BJ)": 3.1, "PBE0-D3(BJ)": 1.6, "r²SCAN-D4": 1.0, "CCSD(T)": 4.7, "range": "4.2 kJ/mol, of values near zero", "signs": "too near zero to tell"}, "of_which_zero_point_kJ_mol": 0.3, "reaction_entropy_at_298_K_J_mol_K": 11.0, "ωB97M-V_reaction_free_energy_at_1_bar_kJ_mol": {"100 °C": -3.7, "200 °C": -4.9, "300 °C": -6.2, "400 °C": -7.4}, "paths": [{"whole_spin": "doublet", "tries": 64, "path": "The lowest found. A lower one may exist.", "stages": [{"no_barrier": "On the potential the free reactants can fall together into an intermediate with both the old and the new bonds with no barrier. ωB97X-D3(BJ) single points at 16 places on that approach, from +2 to -143 kJ/mol over those molecules in their lowest spins, show none over 4 kJ/mol, though one between two of them wouldn't show, and that functional and basis tend to bind more than ωB97M-V does."}, {"no_barrier": "On the potential the free products can fall together into an intermediate with both the old and the new bonds with no barrier. ωB97X-D3(BJ) single points at 21 places on that approach, from +2 to -150 kJ/mol over those molecules in their lowest spins, show none over 4 kJ/mol, though one between two of them wouldn't show, and that functional and basis tend to bind more than ωB97M-V does."}], "lowest_complexes_found": [{"what": "the products' complex", "enthalpy_over_the_free_reactants_at_298_K_kJ_mol": {"ωB97M-V": -101.0, "PW6B95-D3(BJ)": -107.1, "PBE0-D3(BJ)": -105.3, "r²SCAN-D4": -93.6, "range": "13.5 kJ/mol, 13% of their mean size", "signs": "agree"}, "entropy_at_298_K_J_mol_K": -175.8, "parting": ["W–Br 2.67 Å, order 0.54", "Al–Cl 3.79 Å, order 0.00"], "forming": ["W–Cl 2.25 Å, order 1.28", "Al–Br 2.38 Å, order 0.75"], "other_bonds_between_the_two": ["Br–Al 2.38 Å, order 0.75"], "charge_on_the_first_reactants_atoms_e": 0.16, "spin_on_them": 1.0}, {"what": "an intermediate with both the old and the new bonds", "enthalpy_over_the_free_reactants_at_298_K_kJ_mol": {"ωB97M-V": -100.7, "PW6B95-D3(BJ)": -109.7, "PBE0-D3(BJ)": -105.8, "r²SCAN-D4": -95.6, "range": "14.1 kJ/mol, 14% of their mean size", "signs": "agree"}, "entropy_at_298_K_J_mol_K": -181.8, "parting": ["W–Br 2.67 Å, order 0.55", "Al–Cl 2.22 Å, order 0.76"], "forming": ["W–Cl 2.55 Å, order 0.51", "Al–Br 2.38 Å, order 0.74"], "charge_on_the_first_reactants_atoms_e": 0.16, "spin_on_them": 0.97}]}], "rates": {"no_saddle": "The methods enter only by the reaction's free energy, so their agreement says nothing of the rate's error.", "°C": [100, 200, 300, 400], "log10_rate_constant_cm3_per_molecule_and_s": {"ωB97M-V": [-9.8, -9.7, -9.7, -9.7], "PW6B95-D3(BJ)": [-9.9, -9.8, -9.8, -9.7], "PBE0-D3(BJ)": [-9.8, -9.8, -9.7, -9.7], "r²SCAN-D4": [-9.8, -9.8, -9.7, -9.7], "CCSD(T)": [-10.0, -9.9, -9.8, -9.8], "range": [0.2, 0.2, 0.1, 0.1]}, "ωB97M-V_log10_chance_per_collision": [-0.1, -0.1, -0.1, -0.1], "ωB97M-V_limited_at_300_°C_by": "the reactants' meeting, so this is only a ceiling, and the need to line up can make the real rate far lower"}, "doubts": ["An open 5d shell has strong spin–orbit coupling, which is left out, and can move these energies by tens of kJ/mol."], "run_times": ["search over shapes, conformers and spins, with the learned potential OrbMol-v2, 4 runs (4 to 6 atoms): 13 to 19 s each on 4 vCPUs (AMD EPYC, Intel Xeon).", "ωB97X-D3(BJ) relaxations and vibrations, and single points in four functionals, in PySCF, 2 runs (6 atoms): 6,955 to 8,581 s each on 16 vCPUs (AMD EPYC).", "ωB97X-D3(BJ) relaxations and vibrations, and single points in four functionals, in PySCF (4 atoms): 68 s on 4 vCPUs (AMD EPYC).", "ωB97X-D3(BJ) relaxations and vibrations, and single points in four functionals, in PySCF (4 atoms): 91 s on 8 vCPUs (AMD EPYC).", "search for a reaction's path, with the learned potential OrbMol-v2 (10 atoms): 203 s on 16 vCPUs (AMD EPYC).", "ωB97X-D3(BJ) single points along a path, in PySCF, 2 runs (10 atoms): 6,429 to 10,606 s each on 32 vCPUs (AMD EPYC).", "ωB97X-D3(BJ) relaxation of a complex, its vibrations, and single points in four functionals, in PySCF, 3 runs (10 atoms): 4,549 to 7,366 s each on 32 vCPUs (AMD EPYC, Intel Xeon).", "CCSD(T) in a triple-zeta basis, and MP2 in that and a quadruple-zeta one, in PySCF, 2 runs (6 atoms): 7,500 to 10,660 s each on 32 vCPUs (AMD EPYC, Intel Xeon).", "CCSD(T) in a triple-zeta basis, and MP2 in that and a quadruple-zeta one, in PySCF (4 atoms): 81 s on 4 vCPUs (AMD EPYC).", "CCSD(T) in a triple-zeta basis, and MP2 in that and a quadruple-zeta one, in PySCF (4 atoms): 89 s on 8 vCPUs (AMD EPYC)."]}